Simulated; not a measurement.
{"formula": "Cs2PdPoO6", "space_group": "P-3m1", "property": "orbital make-up of the electronic states", "method": {"name": "r²SCAN, with Löwdin's projections of the states", "program": "our DFT code", "known_error": "In our tests on 61 crystals, our DFT code and VASP agreed within 0.05 eV on a centre and 1 point on a share nine times in ten, but another choice of orbitals often changes a share by 10 to 60% of itself, and typically moves a centre by 0.1 eV, or by 0.3 for an early metal's d and 0.7 for a metal's p."}, "notes": ["Our DFT code projects the states on free atoms' orbitals, made orthogonal by Löwdin's method, and our own script averages over energy, so counts and shares are approximate.", "A shell's centre is the mean energy of the middle 80% of its filled states, over all its element's atoms, and its marks are the means around their 10% and 90% points. Its count includes its share of the bonds, so a formally empty shell has one too.", "What a shell has below the lowest energy that is counted, as in the 2s bands of N, O and F, is left out, so its count can be short.", "Energies are from the valence-band top, and states are counted down to −12 eV, or −17 for Cs 5p. A shell may have gaps between its marks, so its centre is a mean and needn't be a level. Weight in a distant band can pull a mark far out, and the centre too.", "The shares of the highest filled and the lowest empty state are means over any states that are degenerate with them. Those within 0.3 eV can differ, since a flatter band nearby can outweigh that state.", "The rest of the states lies in shells that aren't named, such as most elements' outer s, or in no orbital, as between the atoms. Most metals' empty p shells aren't projected on, so their neighbours' counts and shares take in part of that weight.", "The empty d shell of Cs isn't projected on, so the other atoms' shares take in part of that weight.", "These states are calculated without spin–orbit coupling, which would split Cs 5p and Po 6p.", "The remaining notes are on the crystal's structure and ground state.", "Nearly all the compounds of Po from which the hull is built are copies of like elements' compounds, so a missing competing phase is likelier than usual.", "In our tests on compounds of Rh, Ir, Pd, Pt or Au with oxygen or a halogen, the gap in r²SCAN was typically 30 to 50% narrower than HSE06's, which may itself be too wide."], "values": {"filled_shells": {"Cs 5p": {"electrons_per_atom": 6.0, "centre_eV": -6.19, "lower_mark_eV": -6.5, "upper_mark_eV": -5.4}, "Pd 4d": {"electrons_per_atom": 7.9, "centre_eV": -3.34, "lower_mark_eV": -5.3, "upper_mark_eV": -0.3}, "Po 6p": {"electrons_per_atom": 1.4, "centre_eV": -4.13, "lower_mark_eV": -5.8, "upper_mark_eV": -1.6}, "O 2p": {"electrons_per_atom": 4.9, "centre_eV": -1.87, "lower_mark_eV": -4.9, "upper_mark_eV": -0.3}}, "shares_within_0.3_eV_of_the_valence_band_top_percent": {"O 2p": 75, "Pd 4d": 21, "Po 6p": 1, "the rest": 3}, "shares_within_0.3_eV_of_the_conduction_band_bottom_percent": {"O 2p": 70, "Pd 4d": 3, "the rest": 27}, "shares_of_the_highest_filled_state_percent": {"O 2p": 64, "Pd 4d": 32, "the rest": 5}, "shares_of_the_lowest_empty_state_percent": {"O 2p": 63, "Pd 4d": 6, "the rest": 31}}, "structure": {"cell": {"a": 6.496, "c": 5.538}, "sites": [["Cs", "2d", "1/3", "2/3", 0.1708], ["Pd", "1a", 0, 0, 0], ["Po", "1b", 0, 0, 0.5], ["O", "6i", 0.1345, 0.8655, 0.7578]], "relaxed_in": "r²SCAN", "starting_structure": "a guess, made by putting other elements into another crystal's structure, with its cell estimated from like compounds, by learned potentials and a fit to DFT's volumes"}, "ground_state": {"method": "r²SCAN", "program": "our DFT code", "energy_above_hull_meV_per_atom": 3, "magnetic_order": "none"}, "notes_on_the_results": {"notes": ["The highest energy at which Cs 5p holds most of the states is −5.89 eV, and the next band begins 0.15 eV above that."]}, "run_times": {"this_property": ["Our DFT code, r²SCAN single point with density of states (10 atoms, 5×5×5 k-mesh, 10×10×10 k-mesh for the density of states): 17 s on 16 vCPUs (Intel Xeon)."]}}